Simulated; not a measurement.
{"material": "I4/mmm VNi₃(101) on Pmn2₁ Cu₂HgSiSe₄(110)", "family": "metals on semiconductors and insulators", "design": {"substrate": "Cu2HgSiSe4", "film": "VNi3", "fit": 1}, "method": "One abrupt interface between two stoichiometric slabs in vacuum, at 0 K, with the film strained to the substrate. Indices are on the axes of each space group's standard setting. Each crystal was relaxed beforehand in r²SCAN+rVV10 in VASP. The learned potential PET-MAD ranked its faces and endings, and with D3 chose the arrangement, and but for magnetic metals and some other magnets set the film's thinning and inner displacements and each slab's far face, which DFT holds as they are. r²SCAN+rVV10 in our DFT code (PAW, 480 eV, dipole correction) relaxed up to 6 Å on each side of the interface, and the same atoms of each slab alone, for up to three pairs of endings. The values are those of the pair with the highest work of separation less the cost of its two cuts, which is the potential's less what the bare slabs gain in DFT. Band edges are those of the unstrained bulk crystals in HSE06, plus any spin–orbit shift from r²SCAN in VASP, lined up by the atoms' potentials in each slab's middle, and followed to the interface along any field there.", "check_against_measurements": {"summary": "The barriers were compared with published measurements on 249 pairs, whatever face was measured and with a pair's two barriers related by its measured gap, and were 0.45 eV off for electrons and 0.53 for holes (root mean square), with the largest misses on wide gaps. Their differences between two substrates under one metal beat predicting none, though for electrons only narrowly without the gaps of over 5 eV, but those between two metals on one substrate didn't: they were 0.44 eV off against 0.38, though 70% of those measured at 0.2 eV or more had the right sign. The works were compared with those of 62 pairs, mostly from liquid drops on ceramics or glass and then raised by 28% (the median by which the solid metals' calculated surface energies exceed their liquids' measured surface tensions), and were 0.76 J/m² too high on average, most of all on nitrides, SiC and diamond, and their differences were worse than predicting none (1.04 against 0.54 J/m²). The dipole is unchecked. Where two metals' barriers were calculated to differ by 0.65 eV or more, the measured difference was typically a third of that, so a ranking of metals is the calculation's, and may not hold in real contacts. The 25 electron barriers that were calculated at 0.6 eV or less, with 1.5 eV or more for holes, were 0.5 eV too low on average. About a fifth of the library was added after this comparison: most of its magnets, ordered alloys and semimetals, every crystal of over 24 atoms, and those with Pr, Nd or a noble gas. Eleven electron barriers with those metals, seven of them Cr's, were then 0.77 eV off, or 0.43 without Cr on BN, which was 2.2 eV too low. Three more were stopped unfinished.", "properties": {"electron barrier": {"bar": "missed, with an error in a change of substrate of 0.63 eV, against a bar of 0.40 and 1.31 for predicting no change", "least_change_taken_as_resolved": "0.65 eV"}, "hole barrier": {"bar": "missed, with an error in a change of substrate of 0.80 eV, against a bar of 0.40 and 1.71 for predicting no change", "least_change_taken_as_resolved": "0.8 eV"}}, "failed": {"a barrier's change between two metals on one substrate": "an error of 0.44 eV, against a bar of 0.40 and 0.38 for predicting no change", "work of separation": "an error in a change of 1.04 J/m², against a bar of 0.45 and 0.54 for predicting no change"}}, "known_limit": "Against measurements of liquid metals on crystals with a gap, this method's works of separation did worse than predicting no change. They are those of ideal, clean faces, and can be many times the measured ones, above all on diamond, SiC and nitrides.", "warnings": ["Spin–orbit coupling may close or invert Cu₂HgSiSe₄'s gap, which these edges don't allow for, so they may be out by a few tenths of an eV.", "Nothing tests how far the two crystals would react in time, or whether this interface could be grown. Other faces, endings or oxygen contents can give very different values."], "caution": "Some of these results are doubtful; see the notes after them.", "substrate": {"formula": "Cu2HgSiSe4", "space_group": "Pmn2_1", "lattice_lengths_A": [8.003, 6.772, 6.574], "face": "(110)", "cells_in_the_ending": 1, "outer_planes_before_relaxing": "HgSe, CuSe at 0.4 Å, CuSe at 1.3 Å, SiSe at 1.8 Å", "on_the_relaxed_bare_face": "each element's outermost atom lies at a depth of 0.0 Å for Se, 0.7 Å for Hg, 1.1 Å for Cu and 1.7 Å for Si", "hse06_gap_eV": 1.04, "r2scan_rvv10_gap_without_spin_orbit_coupling_eV": 0.31, "spin_orbit_coupling_included": true, "bare_ionisation_energy_eV": 5.37, "bare_electron_affinity_eV": 4.33}, "film": {"formula": "VNi3", "space_group": "I4/mmm", "lattice_lengths_A": [3.484, 3.484, 7.109], "face": "(101)", "cells_in_the_ending": 1, "outer_planes_before_relaxing": "V, Ni at 0.8 Å, Ni at 1.6 Å, Ni at 2.3 Å", "on_the_relaxed_bare_face": "each element's outermost atom lies at a depth of 0.0 Å for V and 0.6 Å for Ni", "note": "The lattice lengths are the unstrained crystal's, and the bare levels the strained film's.", "bare_work_function_eV": 3.69}, "fit": "5 cells of VNi₃(101) on 1 of Cu₂HgSiSe₄(110), with [1-3-1] along [001], in 68.9 Å² and 160 atoms; the film is strained by +3.7% and −3.7% in the plane and +0.5% along its normal", "values": {"electron_barrier_eV": 0.13, "hole_barrier_eV": 0.91, "work_of_separation_J_per_m2": 2.65, "shortest_distance_across_A": 2.21, "interface_dipole_eV": -0.77}, "standard_errors": {"work_of_separation_J_per_m2": 0.1, "electron_barrier_eV": 0.22, "hole_barrier_eV": 0.22, "interface_dipole_eV": 0.6, "shortest_distance_across_A": 0.06}, "definitions": {"electron_barrier_eV": "The substrate's conduction edge less the Fermi level.", "hole_barrier_eV": "The Fermi level less the substrate's valence edge.", "work_of_separation_J_per_m2": "The energy to part the interface into two relaxed slabs, with the film still strained.", "shortest_distance_across_A": "The shortest distance between an atom of the substrate and one of the film.", "interface_dipole_eV": "How far joining raises the film's levels against the substrate's, from where a common vacuum level puts them.", "standard_errors": "Rough allowances for tied endings, a field in a slab, charge in r²SCAN's bands or a semimetal's gap on the k-mesh. They aren't statistical, and leave out the method's own error."}, "search": ["the learned potential PET-MAD, with D3's dispersion, relaxed 96 placings of 3 pairs of endings, and has a work of separation of 2.74 J/m² for this one", "Cu₂HgSiSe₄ ends, before relaxing and in one cell of its face, in HgSe, CuSe at 0.4 Å, CuSe at 1.3 Å, SiSe at 1.8 Å", "VNi₃ ends, before relaxing and in one cell of its face, in V, Ni at 0.8 Å, Ni at 1.6 Å, Ni at 2.3 Å"], "other_endings": ["in the same DFT with VNi₃ ending in Ni, Ni at 0.8 Å, V at 1.6 Å, Ni at 2.3 Å, which ranks 0.01 J/m² behind: electron barrier 0.33 eV, hole barrier 0.70 eV, dipole −0.06 eV and work of separation 2.52 J/m², with a bare work function of 4.60 eV for VNi₃ and Ni–Se nearest across (its joined cell's furthest atom, of Se, moved 3.42 Å; less sure, for a rearranged joined cell and the start of a reaction or of mixing)", "in the same DFT with VNi₃ ending in Ni, V at 0.8 Å, Ni at 1.6 Å, Ni at 2.3 Å, which ranks 0.08 J/m² behind: electron barrier 0.09 eV, hole barrier 0.95 eV, dipole +0.35 eV and work of separation 2.44 J/m², with a bare work function of 4.77 eV for VNi₃ and Ni–Se nearest across (its joined cell's furthest atom, of Se, moved 3.42 Å; less sure, for charge in r²SCAN's own bands, a rearranged joined cell and the start of a reaction or of mixing)", "another pair of endings ties with the first, in this ranking or in the potential's alone, so its values could have come first"], "bonding": "shortest distance across 2.21 Å (Ni–Si, the film's atom first); contacts within 1.17 times their covalent radii and 0.7 Å of both atoms' shortest: Ni–Si 4.4 per nm² at 2.21–2.28 Å, V–Se 10.2 per nm² at 2.37–2.56 Å, Ni–Se 2.9 per nm² at 2.41–2.45 Å, Ni–Cu 5.8 per nm² at 2.42–2.73 Å, V–Si 4.4 per nm² at 2.49–2.64 Å, V–Cu 8.7 per nm² at 2.56–2.89 Å, V–Hg 2.9 per nm² at 2.71–2.88 Å", "structure": {"cell_A": [[6.574, 0.0, 0.0], [0.0, 10.484, 0.0], [0.0, 0.0, 50.4]], "symbols": "Hg Se Cu Se Cu Se Si Se Se Si Se Cu Se Cu Se Hg Hg Se Cu Se Cu Se Si Se Se Si Se Cu Se Cu Se Hg Hg Se Cu Se Cu Se Si Se Se Si Se Cu Se Cu Se Hg Hg Se Cu Se Cu Se Si Se Se Si Se Cu Se Cu Se Hg Hg Se Cu Se Cu Se Si Se Se Si Se Cu Se Cu Se Hg Ni Ni Ni V Ni Ni Ni V Ni Ni Ni V Ni Ni Ni V Ni Ni Ni V Ni Ni Ni V Ni Ni Ni V Ni Ni Ni V Ni Ni Ni V Ni Ni Ni V Ni Ni Ni V Ni Ni Ni V Ni Ni Ni V Ni Ni Ni V Ni Ni Ni V Ni Ni Ni V Ni Ni Ni V Ni Ni Ni V Ni Ni Ni V Ni Ni Ni V", "substrate_atoms": 80, "positions_from_the_learned_potential_A": [[6.31, 10.17, 7.18], [3.85, 9.75, 6.53], [3.16, 1.23, 7.61], [0.99, 1.95, 7.04], [6.24, 6.21, 8.42], [4.08, 6.26, 7.63], [3.35, 8.3, 8.23], [1.03, 8.16, 8.31], [4.4, 2.77, 8.87], [0.1, 2.55, 9.06], [1.03, 4.6, 9.42], [3.46, 4.91, 9.47], [4.19, 9.03, 10.26], [0.02, 9.26, 10.2], [0.64, 1.05, 10.73], [3.31, 1.07, 10.67], [6.56, 5.49, 11.72], [3.91, 5.48, 11.73], [3.29, 7.77, 12.11], [0.91, 8.0, 12.14], [0.01, 1.87, 12.88], [4.2, 1.94, 13.11], [3.34, 4.05, 13.43], [1.05, 3.91, 13.59], [4.33, 8.8, 14.0], [0.05, 8.66, 14.16], [0.91, 0.29, 14.48], [3.29, 0.35, 14.71], [4.2, 4.71, 15.45], [0.01, 4.94, 15.48], [0.62, 7.23, 15.86], [3.28, 7.22, 15.87], [6.56, 1.12, 16.89], [3.91, 1.11, 16.9], [3.29, 3.39, 17.28], [0.91, 3.63, 17.31], [0.01, 7.98, 18.05], [4.2, 8.05, 18.28], [3.34, 10.15, 18.6], [1.05, 10.01, 18.76], [4.33, 4.43, 19.17], [0.05, 4.29, 19.33], [0.91, 6.4, 19.65], [3.29, 6.46, 19.88], [4.2, 0.33, 20.62], [0.01, 0.57, 20.65], [0.62, 2.85, 21.03], [3.28, 2.84, 21.04], [6.56, 7.23, 22.06], [3.91, 7.22, 22.07], [3.29, 9.5, 22.45], [0.91, 9.74, 22.48], [0.01, 3.61, 23.22], [4.2, 3.67, 23.45], [3.34, 5.78, 23.77], [1.05, 5.64, 23.93], [4.33, 0.06, 24.34], [0.05, 10.4, 24.5], [0.91, 2.02, 24.82], [3.29, 2.09, 25.05], [4.2, 6.44, 25.79], [0.01, 6.68, 25.82], [0.57, 8.97, 26.22], [3.16, 8.84, 25.99], [0.28, 3.43, 27.01], [4.08, 2.89, 27.22], [2.92, 4.93, 27.37], [0.81, 5.76, 27.87], [6.56, 9.8, 28.43], [4.18, 9.75, 28.4], [3.19, 1.31, 28.59], [0.94, 1.44, 28.77], [5.02, 6.9, 30.32], [0.74, 6.57, 31.01], [1.21, 8.82, 30.3], [3.69, 8.84, 30.67], [3.45, 1.37, 30.95], [0.82, 1.78, 31.33], [5.85, 3.7, 30.83], [2.78, 4.65, 30.05], [0.86, 9.63, 43.87], [5.87, 1.02, 43.26], [5.61, 9.2, 42.44], [4.07, 0.56, 41.75], [6.43, 0.36, 40.88], [6.18, 8.52, 40.13], [4.62, 10.39, 39.33], [0.42, 10.18, 38.57], [5.42, 1.58, 37.79], [5.16, 9.74, 37.0], [0.96, 9.52, 36.23], [5.98, 0.91, 35.42], [5.68, 9.09, 34.64], [4.12, 0.43, 33.84], [6.54, 0.24, 33.06], [2.22, 10.24, 32.33], [4.81, 7.54, 43.87], [3.24, 9.4, 43.26], [2.98, 7.1, 42.44], [1.44, 8.95, 41.75], [3.8, 8.75, 40.88], [3.55, 6.43, 40.13], [1.99, 8.3, 39.33], [4.36, 8.08, 38.57], [2.79, 9.96, 37.79], [2.54, 7.64, 37.01], [4.92, 7.41, 36.22], [3.32, 9.28, 35.44], [3.1, 6.97, 34.67], [1.43, 8.82, 33.91], [3.83, 8.59, 33.09], [6.11, 8.5, 32.24], [6.12, 3.34, 43.87], [4.55, 5.21, 43.26], [4.3, 2.91, 42.44], [2.75, 4.75, 41.75], [5.11, 4.56, 40.88], [4.86, 2.23, 40.13], [3.3, 4.1, 39.33], [5.68, 3.89, 38.57], [4.1, 5.77, 37.79], [3.87, 3.45, 36.99], [6.25, 3.21, 36.2], [4.68, 5.11, 35.42], [4.44, 2.79, 34.63], [2.88, 4.66, 33.83], [5.25, 4.47, 33.04], [1.12, 4.36, 32.27], [2.18, 5.44, 43.87], [0.61, 7.31, 43.26], [0.35, 5.0, 42.44], [5.38, 6.85, 41.75], [1.17, 6.65, 40.88], [0.92, 4.33, 40.13], [5.93, 6.2, 39.33], [1.73, 5.98, 38.57], [0.16, 7.87, 37.79], [6.48, 5.53, 36.99], [2.3, 5.3, 36.21], [0.72, 7.18, 35.49], [0.48, 4.88, 34.64], [5.49, 6.79, 33.84], [1.31, 6.55, 33.13], [3.72, 6.31, 32.33], [3.49, 1.25, 43.87], [1.92, 3.11, 43.26], [1.67, 0.81, 42.44], [0.12, 2.66, 41.75], [2.48, 2.46, 40.88], [2.23, 0.14, 40.13], [0.67, 2.01, 39.33], [3.05, 1.79, 38.57], [1.48, 3.67, 37.79], [1.23, 1.35, 36.99], [3.62, 1.12, 36.21], [2.08, 2.99, 35.44], [1.8, 0.68, 34.64], [0.34, 2.59, 33.84], [2.63, 2.32, 33.01], [5.12, 2.06, 32.48]], "relaxed_positions_A": [[6.31, 10.17, 7.18], [3.85, 9.75, 6.53], [3.16, 1.23, 7.61], [0.99, 1.95, 7.04], [6.24, 6.21, 8.42], [4.08, 6.26, 7.63], [3.35, 8.3, 8.23], [1.03, 8.16, 8.31], [4.4, 2.77, 8.87], [0.1, 2.55, 9.06], [1.03, 4.6, 9.42], [3.46, 4.91, 9.47], [4.19, 9.03, 10.26], [0.02, 9.26, 10.2], [0.64, 1.05, 10.73], [3.31, 1.07, 10.67], [6.56, 5.49, 11.72], [3.91, 5.48, 11.73], [3.29, 7.77, 12.11], [0.91, 8.0, 12.14], [0.01, 1.87, 12.88], [4.2, 1.94, 13.11], [3.34, 4.05, 13.43], [1.05, 3.91, 13.59], [4.33, 8.8, 14.0], [0.05, 8.66, 14.16], [0.91, 0.29, 14.48], [3.29, 0.35, 14.71], [4.2, 4.71, 15.45], [0.01, 4.94, 15.48], [0.62, 7.23, 15.86], [3.28, 7.22, 15.87], [6.56, 1.12, 16.89], [3.91, 1.11, 16.9], [3.29, 3.39, 17.28], [0.91, 3.63, 17.31], [0.01, 7.98, 18.05], [4.2, 8.05, 18.28], [3.34, 10.15, 18.6], [1.05, 10.01, 18.76], [4.33, 4.43, 19.17], [0.05, 4.29, 19.33], [0.91, 6.4, 19.65], [3.29, 6.46, 19.88], [4.2, 0.33, 20.62], [0.01, 0.57, 20.65], [0.62, 2.85, 21.03], [3.28, 2.84, 21.04], [6.56, 7.23, 22.06], [3.91, 7.22, 22.07], [3.29, 9.5, 22.45], [0.91, 9.74, 22.48], [0.01, 3.61, 23.22], [4.2, 3.67, 23.45], [3.34, 5.78, 23.77], [1.05, 5.64, 23.93], [4.33, 0.06, 24.34], [0.05, 10.4, 24.5], [0.91, 2.02, 24.82], [3.29, 2.09, 25.05], [4.2, 6.44, 25.79], [0.01, 6.68, 25.82], [0.6, 8.96, 26.21], [3.21, 8.89, 26.1], [0.28, 3.42, 27.04], [4.07, 2.9, 27.21], [2.91, 4.93, 27.29], [0.82, 5.76, 27.87], [6.61, 9.79, 28.42], [4.2, 9.77, 28.47], [3.18, 1.34, 28.61], [0.93, 1.45, 28.76], [4.9, 6.75, 30.08], [-0.36, 6.11, 31.88], [1.19, 8.88, 30.4], [3.7, 8.71, 30.7], [3.39, 1.44, 30.99], [0.83, 1.72, 31.4], [5.86, 3.56, 30.86], [2.38, 5.0, 30.12], [0.87, 9.64, 43.94], [5.88, 1.02, 43.33], [5.63, 9.2, 42.5], [4.08, 0.57, 41.82], [6.44, 0.37, 40.95], [6.19, 8.53, 40.19], [4.63, 10.4, 39.4], [0.43, 10.18, 38.64], [5.43, 1.58, 37.85], [5.18, 9.74, 37.05], [0.97, 9.52, 36.28], [5.97, 0.9, 35.5], [5.7, 9.09, 34.7], [4.12, 0.43, 33.92], [6.56, 0.23, 33.15], [2.26, 10.17, 32.31], [4.82, 7.54, 43.94], [3.25, 9.41, 43.33], [3.0, 7.1, 42.5], [1.45, 8.95, 41.82], [3.81, 8.75, 40.95], [3.56, 6.43, 40.19], [2.0, 8.3, 39.4], [4.38, 8.08, 38.64], [2.8, 9.97, 37.85], [2.56, 7.64, 37.06], [4.94, 7.41, 36.28], [3.34, 9.29, 35.49], [3.13, 6.98, 34.71], [1.46, 8.8, 33.96], [3.87, 8.62, 33.11], [6.18, 8.66, 32.19], [6.13, 3.35, 43.94], [4.56, 5.21, 43.33], [4.31, 2.91, 42.5], [2.77, 4.76, 41.82], [5.13, 4.56, 40.95], [4.88, 2.24, 40.19], [3.32, 4.11, 39.4], [5.69, 3.89, 38.64], [4.12, 5.77, 37.85], [3.88, 3.46, 37.05], [6.26, 3.22, 36.26], [4.7, 5.12, 35.47], [4.43, 2.8, 34.68], [2.91, 4.68, 33.86], [5.25, 4.42, 33.07], [1.16, 4.2, 32.4], [2.19, 5.44, 43.94], [0.62, 7.31, 43.33], [0.37, 5.01, 42.5], [5.39, 6.86, 41.82], [1.18, 6.66, 40.95], [0.93, 4.33, 40.19], [5.95, 6.2, 39.4], [1.75, 5.99, 38.64], [0.17, 7.87, 37.85], [6.5, 5.54, 37.05], [2.32, 5.31, 36.26], [0.73, 7.19, 35.53], [0.5, 4.89, 34.67], [5.51, 6.8, 33.88], [1.42, 6.57, 33.11], [3.62, 6.44, 32.28], [3.5, 1.25, 43.94], [1.94, 3.12, 43.33], [1.68, 0.81, 42.5], [0.14, 2.66, 41.82], [2.5, 2.46, 40.95], [2.25, 0.14, 40.19], [0.69, 2.01, 39.4], [3.06, 1.79, 38.64], [1.49, 3.68, 37.85], [1.24, 1.36, 37.04], [3.62, 1.13, 36.27], [2.08, 3.0, 35.48], [1.79, 0.67, 34.7], [0.31, 2.59, 33.94], [2.61, 2.31, 33.1], [5.12, 1.96, 32.53]], "largest_force_eV_per_A": 0.032}, "notes_on_the_results": {"warnings": ["The Fermi level has reached r²SCAN's own conduction band, whose carriers hold it back, so the barriers are less sure. The edges are read just behind the relaxed atoms.", "The joined cell has rearranged, moving an atom of Si in Cu₂HgSiSe₄ by 2.3 Å, and another search could end elsewhere.", "The crystals have begun to react or mix, and the values include that. These atoms have lost at least half of their shortest bonds to their own crystal, and are bonded to the other: 1 Si of Cu₂HgSiSe₄ (from Se to Ni)."]}, "run_times": ["structure search with the learned potential PET-MAD and D3 (160 atoms): 579 s on 16 vCPUs (AMD EPYC).", "r²SCAN+rVV10 potentials and edges of a bulk crystal in our DFT code (16 atoms): 11 s on 16 vCPUs (AMD EPYC).", "HSE06 band edges of a bulk crystal in our DFT code (16 atoms): 12 s on 16 vCPUs (AMD EPYC).", "r²SCAN+rVV10 relaxation of a slab in our DFT code, 8 runs (80 to 160 atoms): 69 to 3,974 s each on 16 vCPUs (AMD EPYC, Intel Xeon).", "r²SCAN+rVV10 single point of a slab in our DFT code, 3 runs (160 atoms): 570 to 831 s each on 60 vCPUs (Intel Xeon).", "r²SCAN+rVV10 single point of a slab in our DFT code, 4 runs (80 atoms): 204 to 315 s each on 16 vCPUs (AMD EPYC, Intel Xeon)."]}